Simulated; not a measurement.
{"material": "Ia-3 In₂O₃(100) on C2/c LuNbO₄(010)", "family": "junctions of semiconductors and insulators", "design": {"substrate": "LuNbO4", "film": "In2O3", "fit": 1}, "method": "One abrupt interface between two stoichiometric slabs in vacuum, at 0 K, with the film strained to the substrate. Indices are on the axes of each space group's standard setting. Each crystal was relaxed beforehand in r²SCAN+rVV10 in VASP. The learned potential PET-MAD ranked its faces and endings, and with D3 chose the arrangement, and but for magnetic metals and some other magnets set the film's thinning and inner displacements and each slab's far face, which DFT holds as they are. r²SCAN+rVV10 in our DFT code (PAW, 480 eV, dipole correction) relaxed up to 6 Å on each side of the interface, and the same atoms of each slab alone, for up to three pairs of endings. The values are those of the pair with the highest work of separation less the cost of its two cuts, which is the potential's less what the bare slabs gain in DFT. Band edges are those of the unstrained bulk crystals in HSE06, plus any spin–orbit shift from r²SCAN in VASP, lined up by the atoms' potentials in each slab's middle, and followed to the interface along any field there.", "check_against_measurements": {"summary": "The valence offsets were compared with published measurements on 103 pairs, whatever face was measured, and the conduction offsets on 40, many of them derived from measured gaps. They were 0.91 and 0.93 eV off (root mean square). Half of the valence offsets were within 0.38 eV, but 19 missed by over 1 eV, and the worst by 3.9 eV. Sorted afterwards, those with a face that is said to be made neutral by a partly filled plane, or with a warning of a field, did no better than predicting no change, and those with a gap of over 6 eV were about 1.2 eV off. The work and the dipole are unchecked. About a fifth of the library was added after this comparison: most of its magnets, ordered alloys and semimetals, every crystal of over 24 atoms, and those with Pr, Nd or a noble gas.", "properties": {"valence offset": {"bar": "missed, with a mean error in a change of 0.92 eV, against a bar of 0.35 and 1.76 for predicting no change", "least_change_taken_as_resolved": "0.95 eV"}, "conduction offset": {"bar": "missed, with a mean error in a change of 0.70 eV, against a bar of 0.35 and 1.42 for predicting no change", "least_change_taken_as_resolved": "0.95 eV"}}}, "known_limit": "Where our DFT code holds a lanthanide's 4f shell in the core, it uses pslibrary's PAW files with an added f projector. That projector was set by agreement with VASP, so a repeat in VASP isn't wholly independent.", "warnings": ["The 4f electrons of Lu are held in the core, as for a trivalent atom, by pslibrary's PAW files with an added f projector that was set by agreement with VASP.", "Only those faces of In₂O₃ that have small cells were tried, so it may have one of lower energy.", "Nothing tests how far the two crystals would react in time, or whether this interface could be grown. Other faces, endings or oxygen contents can give very different values."], "caution": "Some of these results are doubtful; see the notes after them.", "substrate": {"formula": "LuNbO4", "space_group": "C2/c", "lattice_lengths_A": [6.954, 10.71, 5.019], "face": "(010)", "cells_in_the_ending": 1, "outer_planes_before_relaxing": "O₂, LuNb at 1.0 Å, O₂ at 1.9 Å, O₂ at 2.6 Å", "on_the_relaxed_bare_face": "each element's outermost atom lies at a depth of 0.0 Å for O, 1.0 Å for Lu and 1.0 Å for Nb", "hse06_gap_eV": 5.2, "r2scan_rvv10_gap_without_spin_orbit_coupling_eV": 4.1, "spin_orbit_coupling_included": true, "bare_ionisation_energy_eV": 8.66, "bare_electron_affinity_eV": 3.46}, "film": {"formula": "In2O3", "space_group": "Ia-3", "lattice_lengths_A": [10.15, 10.15, 10.15], "face": "(100)", "cells_in_the_ending": 1, "outer_planes_before_relaxing": "O₂, In₂ at 1.2 Å, In₂ at 1.5 Å, O₆ at 2.3 Å (the cut goes through a plane of O₈, and leaves it partly filled, with O₂)", "on_the_relaxed_bare_face": "each element's outermost atom lies at a depth of 0.0 Å for O and 1.2 Å for In", "note": "The lattice lengths are the unstrained crystal's, and the bare levels the strained film's.", "hse06_gap_eV": 2.6, "r2scan_rvv10_gap_without_spin_orbit_coupling_eV": 1.61, "spin_orbit_coupling_included": true, "bare_ionisation_energy_eV": 8.64, "bare_electron_affinity_eV": 6.03}, "fit": "1 cell of In₂O₃(100) on 4 of LuNbO₄(010), with [010] along [001], in 103.4 Å² and 352 atoms; the film is strained by +3.9% and −3.4% in the plane and −0.1% along its normal", "values": {"valence_offset_eV": 0.32, "conduction_offset_eV": -2.28, "work_of_separation_J_per_m2": 1.34, "shortest_distance_across_A": 2.18, "interface_dipole_eV": 0.29, "alignment": "straddling (type I), with the lower conduction edge in In₂O₃ and the higher valence edge in In₂O₃"}, "standard_errors": {}, "definitions": {"valence_offset_eV": "The film's valence edge less the substrate's.", "conduction_offset_eV": "The film's conduction edge less the substrate's.", "work_of_separation_J_per_m2": "The energy to part the interface into two relaxed slabs, with the film still strained.", "shortest_distance_across_A": "The shortest distance between an atom of the substrate and one of the film.", "interface_dipole_eV": "How far joining raises the film's levels against the substrate's, from where a common vacuum level puts them."}, "search": ["the learned potential PET-MAD, with D3's dispersion, relaxed 32 placings of 2 pairs of endings, and has a work of separation of 1.34 J/m² for this one", "LuNbO₄ ends, before relaxing and in one cell of its face, in O₂, LuNb at 1.0 Å, O₂ at 1.9 Å, O₂ at 2.6 Å", "In₂O₃ ends, before relaxing and in one cell of its face, in O₂, In₂ at 1.2 Å, In₂ at 1.5 Å, O₆ at 2.3 Å (the cut goes through a plane of O₈, and leaves it partly filled, with O₂)"], "other_endings": ["in the same DFT with In₂O₃ ending in O, In₂ at 1.2 Å, In₂ at 1.5 Å, O₇ at 2.4 Å (the cut goes through a plane of O₈, and leaves it partly filled, with O), which ranks 0.37 J/m² behind: valence offset +1.36 eV, conduction offset −1.24 eV, dipole +0.07 eV and work of separation 1.15 J/m², with a bare ionisation energy of 7.37 eV for In₂O₃ and O–Lu nearest across (its joined cell's furthest atom, of O, moved 1.72 Å; less sure, for states deep in a bare slab's gap, a rearranged joined cell and the start of a reaction or of mixing)"], "bonding": "shortest distance across 2.18 Å (O–Lu, the film's atom first); contacts within 1.17 times their covalent radii and 0.7 Å of both atoms' shortest: O–Lu 1.9 per nm² at 2.18 Å, In–O 3.9 per nm² at 2.22–2.33 Å, O–Nb 1.9 per nm² at 2.32 Å", "structure": {"cell_A": [[10.038, 0.0, 0.0], [0.692, 10.301, 0.0], [0.0, 0.0, 57.6]], "symbols": "O O Lu Nb O O O O Nb Lu O O O O Lu Nb O O O O Nb Lu O O O O Lu Nb O O O O Nb Lu O O O O Lu Nb O O O O Nb Lu O O O O Lu Nb O O O O Nb Lu O O O O Lu Nb O O O O Nb Lu O O O O Lu Nb O O O O Nb Lu O O O O Lu Nb O O O O Nb Lu O O O O Lu Nb O O O O Nb Lu O O O O Lu Nb O O O O Nb Lu O O O O Lu Nb O O O O Nb Lu O O O O Lu Nb O O O O Nb Lu O O O O Lu Nb O O O O Nb Lu O O O O Lu Nb O O O O Nb Lu O O O O Lu Nb O O O O Nb Lu O O O O Lu Nb O O O O Nb Lu O O O O In In In In O O O O O O O O O O In In In In In In In In O O O O O O O O O O O O In In In In In In In In O O O O O O O O O O O O In In In In In In In In O O O O O O O O O O O O In In In In In In In In O O O O O O O O O O O O In In In In In In In In O O O O O O O O O O O O In In In In In In In In O O O O O O O O O O O O In In In In In In In In O O O O O O O O O O In In In In O O", "substrate_atoms": 192, "positions_from_the_learned_potential_A": [[10.17, 4.06, 7.0], [2.73, 1.11, 6.99], [1.42, 2.58, 7.99], [3.76, 0.01, 8.02], [2.89, 3.91, 8.86], [4.99, 1.25, 8.87], [2.43, 1.31, 9.66], [0.43, 3.85, 9.67], [1.26, 0.0, 10.44], [3.94, 2.58, 10.68], [5.07, 0.86, 11.56], [2.81, 4.29, 11.56], [2.64, 1.71, 12.4], [5.24, 3.44, 12.4], [3.76, -0.0, 13.31], [1.43, 2.58, 13.51], [0.28, 1.28, 14.34], [2.57, 3.87, 14.34], [5.08, 3.87, 15.03], [2.79, 1.28, 15.03], [3.94, 2.58, 15.86], [1.25, -0.0, 16.06], [2.73, 3.44, 16.97], [0.13, 1.71, 16.97], [0.3, 4.28, 17.76], [2.55, 0.87, 17.76], [1.43, 2.58, 18.67], [3.76, -0.0, 18.86], [2.96, 3.86, 19.7], [4.91, 1.29, 19.7], [2.4, 1.29, 20.38], [0.45, 3.86, 20.38], [1.25, 0.0, 21.22], [3.94, 2.58, 21.41], [5.06, 0.87, 22.32], [2.81, 4.28, 22.32], [2.61, 1.72, 23.08], [5.24, 3.42, 23.18], [4.11, 5.15, 24.08], [1.45, 2.59, 24.24], [0.24, 1.33, 25.07], [2.54, 3.94, 25.04], [5.08, 3.77, 25.86], [2.78, 1.37, 25.65], [3.87, 2.49, 26.82], [1.35, 0.08, 26.74], [2.91, 3.76, 27.8], [10.07, 1.71, 27.71], [10.51, 9.21, 7.0], [3.07, 6.26, 6.99], [1.77, 7.73, 7.99], [4.11, 5.16, 8.02], [3.24, 9.06, 8.86], [5.33, 6.4, 8.87], [2.77, 6.46, 9.66], [0.78, 9.0, 9.67], [1.6, 5.15, 10.44], [4.28, 7.73, 10.68], [5.41, 6.01, 11.56], [3.16, 9.44, 11.56], [2.99, 6.86, 12.4], [5.58, 8.59, 12.4], [4.11, 5.15, 13.31], [1.77, 7.73, 13.51], [0.63, 6.43, 14.34], [2.92, 9.02, 14.34], [5.43, 9.02, 15.03], [3.14, 6.43, 15.03], [4.28, 7.73, 15.86], [1.6, 5.15, 16.06], [3.07, 8.59, 16.97], [0.48, 6.86, 16.97], [0.65, 9.43, 17.76], [2.9, 6.02, 17.76], [1.77, 7.73, 18.67], [4.11, 5.15, 18.86], [3.31, 9.01, 19.7], [5.26, 6.44, 19.7], [2.75, 6.44, 20.38], [0.8, 9.01, 20.38], [1.6, 5.15, 21.22], [4.28, 7.73, 21.41], [5.41, 6.02, 22.32], [3.16, 9.43, 22.32], [2.99, 6.88, 23.18], [5.61, 8.58, 23.08], [4.46, 10.3, 24.0], [1.81, 7.76, 24.31], [0.6, 6.47, 25.13], [2.86, 9.15, 25.01], [5.44, 8.92, 25.64], [3.14, 6.53, 25.86], [4.35, 7.8, 26.82], [1.68, 5.18, 26.72], [2.96, 8.6, 27.64], [10.12, 6.36, 27.8], [5.15, 4.06, 7.0], [7.75, 1.11, 6.99], [6.44, 2.58, 7.99], [8.78, 0.01, 8.02], [7.91, 3.91, 8.86], [10.01, 1.25, 8.87], [7.44, 1.31, 9.66], [5.45, 3.85, 9.67], [6.27, 0.0, 10.44], [8.96, 2.58, 10.68], [10.08, 0.86, 11.56], [7.83, 4.29, 11.56], [7.66, 1.71, 12.4], [10.25, 3.44, 12.4], [8.78, -0.0, 13.31], [6.45, 2.58, 13.51], [5.3, 1.28, 14.34], [7.59, 3.87, 14.34], [10.1, 3.87, 15.03], [7.81, 1.28, 15.03], [8.96, 2.58, 15.86], [6.27, -0.0, 16.06], [7.74, 3.44, 16.97], [5.15, 1.71, 16.97], [5.32, 4.28, 17.76], [7.57, 0.87, 17.76], [6.45, 2.58, 18.67], [8.78, -0.0, 18.86], [7.98, 3.86, 19.7], [9.93, 1.29, 19.7], [7.42, 1.29, 20.38], [5.47, 3.86, 20.38], [6.27, 0.0, 21.22], [8.96, 2.58, 21.41], [10.08, 0.87, 22.32], [7.83, 4.28, 22.32], [7.66, 1.71, 23.21], [10.25, 3.44, 23.14], [9.13, 5.15, 24.05], [6.41, 2.54, 24.31], [5.35, 1.15, 25.01], [7.62, 3.83, 25.13], [10.17, 3.89, 25.8], [7.76, 1.33, 25.96], [8.94, 2.69, 26.64], [6.87, 10.22, 26.74], [8.15, 3.94, 27.8], [5.26, 1.7, 27.64], [5.5, 9.21, 7.0], [8.09, 6.26, 6.99], [6.79, 7.73, 7.99], [9.13, 5.16, 8.02], [8.25, 9.06, 8.86], [10.35, 6.4, 8.87], [7.79, 6.46, 9.66], [5.8, 9.0, 9.67], [6.62, 5.15, 10.44], [9.3, 7.73, 10.68], [10.43, 6.01, 11.56], [8.17, 9.44, 11.56], [8.0, 6.86, 12.4], [10.6, 8.59, 12.4], [9.13, 5.15, 13.31], [6.79, 7.73, 13.51], [5.65, 6.43, 14.34], [7.94, 9.02, 14.34], [10.45, 9.02, 15.03], [8.16, 6.43, 15.03], [9.3, 7.73, 15.86], [6.62, 5.15, 16.06], [8.09, 8.59, 16.97], [5.49, 6.86, 16.97], [5.67, 9.43, 17.76], [7.92, 6.02, 17.76], [6.79, 7.73, 18.67], [9.13, 5.15, 18.86], [8.33, 9.01, 19.7], [10.28, 6.44, 19.7], [7.77, 6.44, 20.38], [5.82, 9.01, 20.38], [6.62, 5.15, 21.22], [9.3, 7.73, 21.41], [10.43, 6.02, 22.32], [8.18, 9.43, 22.32], [8.01, 6.86, 23.14], [10.6, 8.59, 23.2], [9.48, 10.3, 24.09], [6.77, 7.72, 24.24], [5.68, 6.36, 25.04], [7.98, 8.97, 25.07], [10.49, 8.97, 25.96], [8.09, 6.41, 25.81], [9.32, 7.61, 26.64], [6.54, 5.12, 26.73], [8.19, 8.59, 27.71], [5.31, 6.54, 27.8], [5.21, 3.92, 50.6], [3.0, 6.37, 50.61], [1.75, 7.24, 49.37], [6.47, 3.05, 49.37], [9.47, 10.3, 48.85], [4.11, 5.15, 49.34], [7.03, 1.12, 48.76], [2.57, 3.79, 48.39], [5.64, 6.5, 48.39], [1.17, 9.16, 48.75], [7.99, 3.99, 48.31], [10.26, 6.3, 48.32], [2.92, 6.57, 47.72], [9.97, 1.36, 47.86], [5.29, 3.73, 47.72], [8.28, 8.93, 47.86], [6.68, 5.2, 47.07], [1.53, 5.09, 47.07], [1.84, 10.27, 46.92], [6.36, 0.02, 46.92], [9.55, 7.61, 46.9], [3.65, 2.77, 46.95], [8.7, 2.68, 46.9], [4.56, 7.52, 46.95], [10.27, 3.73, 46.01], [3.19, 8.9, 46.04], [7.98, 6.57, 46.01], [5.02, 1.39, 46.04], [10.47, 9.25, 45.69], [7.78, 1.04, 45.69], [5.3, 6.13, 45.54], [2.91, 4.16, 45.54], [5.89, 8.93, 45.77], [0.69, 6.47, 45.47], [7.52, 3.82, 45.47], [2.31, 1.37, 45.77], [4.45, 10.3, 44.8], [9.12, 5.15, 44.78], [1.49, 2.92, 44.44], [6.41, 2.27, 44.48], [6.72, 7.38, 44.44], [1.8, 8.02, 44.47], [4.1, 5.15, 44.12], [9.47, 10.3, 44.08], [2.63, 6.5, 43.32], [7.82, 8.93, 43.38], [0.39, 1.36, 43.38], [5.57, 3.79, 43.32], [8.09, 6.14, 43.26], [10.15, 4.16, 43.25], [3.3, 9.28, 43.27], [4.9, 1.01, 43.27], [7.67, 1.43, 42.86], [5.38, 6.58, 42.91], [10.58, 8.87, 42.86], [2.83, 3.71, 42.91], [1.94, 10.3, 41.92], [6.96, 10.3, 41.92], [6.61, 5.15, 41.92], [1.59, 5.15, 41.92], [4.27, 2.58, 41.88], [8.96, 7.71, 41.97], [3.94, 7.71, 41.88], [9.29, 2.58, 41.97], [5.56, 8.87, 40.99], [7.85, 3.71, 40.94], [2.65, 1.43, 40.99], [10.39, 6.58, 40.94], [5.14, 4.15, 40.59], [3.07, 6.14, 40.59], [9.92, 1.01, 40.58], [8.32, 9.28, 40.57], [0.55, 3.79, 40.53], [5.4, 1.36, 40.47], [2.8, 8.93, 40.47], [7.65, 6.5, 40.53], [9.12, 5.15, 39.7], [4.45, 10.3, 39.76], [6.84, 8.07, 39.38], [1.71, 7.38, 39.4], [1.37, 2.23, 39.38], [6.49, 2.91, 39.4], [9.47, 10.3, 39.08], [4.1, 5.15, 39.02], [7.31, 1.35, 38.25], [2.46, 3.78, 38.31], [5.75, 6.51, 38.31], [0.9, 8.94, 38.25], [2.72, 0.99, 38.19], [5.48, 9.31, 38.19], [7.98, 4.13, 38.2], [10.27, 6.16, 38.21], [2.99, 6.58, 37.79], [10.05, 1.43, 37.84], [5.21, 3.72, 37.79], [8.2, 8.86, 37.84], [6.61, 5.15, 36.86], [1.59, 5.15, 36.86], [1.94, 10.3, 36.86], [6.96, 10.3, 36.86], [9.64, 7.73, 36.81], [3.59, 2.56, 36.9], [8.61, 2.56, 36.82], [4.61, 7.73, 36.9], [10.23, 3.71, 35.92], [3.18, 8.86, 35.87], [8.01, 6.58, 35.92], [5.03, 1.43, 35.87], [10.5, 9.3, 35.52], [7.74, 0.99, 35.53], [5.25, 6.16, 35.51], [2.96, 4.13, 35.51], [5.92, 8.94, 35.46], [0.73, 6.51, 35.4], [7.47, 3.78, 35.4], [2.29, 1.35, 35.46], [4.45, 10.3, 34.68], [9.12, 5.15, 34.7], [1.46, 2.89, 34.31], [6.38, 2.23, 34.34], [6.74, 7.4, 34.31], [1.83, 8.06, 34.34], [4.1, 5.15, 33.95], [9.47, 10.3, 34.0], [2.63, 6.51, 32.97], [7.86, 8.96, 33.33], [0.35, 1.33, 33.33], [5.58, 3.79, 32.97], [8.12, 6.2, 33.12], [10.13, 4.09, 33.12], [3.28, 9.31, 33.24], [4.93, 0.98, 33.23], [7.63, 1.42, 32.78], [5.38, 6.53, 32.71], [10.62, 8.87, 32.78], [2.83, 3.76, 32.71], [1.88, 10.28, 31.77], [6.33, 0.01, 31.77], [6.79, 5.18, 31.79], [1.42, 5.12, 31.79], [4.25, 2.42, 31.83], [9.07, 7.8, 31.89], [3.96, 7.87, 31.83], [9.18, 2.49, 31.89], [5.59, 8.85, 30.97], [8.07, 3.85, 30.88], [2.63, 1.44, 30.97], [10.18, 6.44, 30.87], [9.97, 1.16, 30.53], [8.28, 9.13, 30.53], [0.92, 4.11, 29.93], [5.33, 1.31, 30.45], [2.88, 8.98, 30.44], [7.3, 6.18, 29.93], [9.13, 5.15, 29.54], [4.46, 10.3, 29.69], [6.84, 8.1, 29.42], [1.37, 2.19, 29.42], [2.67, 1.09, 28.18], [5.55, 9.2, 28.18]], "relaxed_positions_A": [[10.17, 4.06, 7.0], [2.73, 1.11, 6.99], [1.42, 2.58, 7.99], [3.76, 0.01, 8.02], [2.89, 3.91, 8.86], [4.99, 1.25, 8.87], [2.43, 1.31, 9.66], [0.43, 3.85, 9.67], [1.26, 0.0, 10.44], [3.94, 2.58, 10.68], [5.07, 0.86, 11.56], [2.81, 4.29, 11.56], [2.64, 1.71, 12.4], [5.24, 3.44, 12.4], [3.76, 0.0, 13.31], [1.43, 2.58, 13.51], [0.28, 1.28, 14.34], [2.57, 3.87, 14.34], [5.08, 3.87, 15.03], [2.79, 1.28, 15.03], [3.94, 2.58, 15.86], [1.25, 0.0, 16.06], [2.73, 3.44, 16.97], [0.13, 1.71, 16.97], [0.3, 4.28, 17.76], [2.55, 0.87, 17.76], [1.43, 2.58, 18.67], [3.76, 0.0, 18.86], [2.96, 3.86, 19.7], [4.91, 1.29, 19.7], [2.4, 1.29, 20.38], [0.45, 3.86, 20.38], [1.25, 0.0, 21.22], [3.94, 2.58, 21.41], [5.06, 0.87, 22.32], [2.81, 4.28, 22.32], [2.62, 1.71, 23.05], [5.22, 3.44, 23.15], [4.11, 5.15, 24.05], [1.44, 2.58, 24.19], [0.24, 1.32, 25.04], [2.54, 3.92, 25.01], [5.07, 3.8, 25.83], [2.78, 1.35, 25.6], [3.86, 2.49, 26.75], [1.36, 0.08, 26.67], [2.84, 3.73, 27.74], [10.07, 1.72, 27.66], [10.51, 9.21, 7.0], [3.07, 6.26, 6.99], [1.77, 7.73, 7.99], [4.11, 5.16, 8.02], [3.24, 9.06, 8.86], [5.33, 6.4, 8.87], [2.77, 6.46, 9.66], [0.78, 9.0, 9.67], [1.6, 5.15, 10.44], [4.28, 7.73, 10.68], [5.41, 6.01, 11.56], [3.16, 9.44, 11.56], [2.99, 6.86, 12.4], [5.58, 8.59, 12.4], [4.11, 5.15, 13.31], [1.77, 7.73, 13.51], [0.63, 6.43, 14.34], [2.92, 9.02, 14.34], [5.43, 9.02, 15.03], [3.14, 6.43, 15.03], [4.28, 7.73, 15.86], [1.6, 5.15, 16.06], [3.07, 8.59, 16.97], [0.48, 6.86, 16.97], [0.65, 9.43, 17.76], [2.9, 6.02, 17.76], [1.77, 7.73, 18.67], [4.11, 5.15, 18.86], [3.31, 9.01, 19.7], [5.26, 6.44, 19.7], [2.75, 6.44, 20.38], [0.8, 9.01, 20.38], [1.6, 5.15, 21.22], [4.28, 7.73, 21.41], [5.41, 6.02, 22.32], [3.16, 9.43, 22.32], [3.0, 6.86, 23.15], [5.6, 8.59, 23.05], [4.46, 10.3, 23.97], [1.81, 7.76, 24.26], [0.61, 6.47, 25.09], [2.88, 9.13, 24.99], [5.44, 8.95, 25.6], [3.15, 6.5, 25.83], [4.36, 7.81, 26.75], [1.66, 5.17, 26.64], [3.0, 8.62, 27.59], [10.12, 6.34, 27.75], [5.15, 4.06, 7.0], [7.75, 1.11, 6.99], [6.44, 2.58, 7.99], [8.78, 0.01, 8.02], [7.91, 3.91, 8.86], [10.01, 1.25, 8.87], [7.44, 1.31, 9.66], [5.45, 3.85, 9.67], [6.27, 0.0, 10.44], [8.96, 2.58, 10.68], [10.08, 0.86, 11.56], [7.83, 4.29, 11.56], [7.66, 1.71, 12.4], [10.25, 3.44, 12.4], [8.78, 0.0, 13.31], [6.45, 2.58, 13.51], [5.3, 1.28, 14.34], [7.59, 3.87, 14.34], [10.1, 3.87, 15.03], [7.81, 1.28, 15.03], [8.96, 2.58, 15.86], [6.27, 0.0, 16.06], [7.74, 3.44, 16.97], [5.15, 1.71, 16.97], [5.32, 4.28, 17.76], [7.57, 0.87, 17.76], [6.45, 2.58, 18.67], [8.78, 0.0, 18.86], [7.98, 3.86, 19.7], [9.93, 1.29, 19.7], [7.42, 1.29, 20.38], [5.47, 3.86, 20.38], [6.27, 0.0, 21.22], [8.96, 2.58, 21.41], [10.08, 0.87, 22.32], [7.83, 4.28, 22.32], [7.67, 1.7, 23.18], [10.23, 3.45, 23.11], [9.13, 5.15, 24.01], [6.41, 2.54, 24.26], [5.34, 1.17, 24.99], [7.61, 3.83, 25.09], [10.16, 3.9, 25.75], [7.76, 1.32, 25.93], [8.93, 2.69, 26.59], [6.86, 10.22, 26.68], [8.14, 3.96, 27.75], [5.22, 1.68, 27.59], [5.5, 9.21, 7.0], [8.09, 6.26, 6.99], [6.79, 7.73, 7.99], [9.13, 5.16, 8.02], [8.25, 9.06, 8.86], [10.35, 6.4, 8.87], [7.79, 6.46, 9.66], [5.8, 9.0, 9.67], [6.62, 5.15, 10.44], [9.3, 7.73, 10.68], [10.43, 6.01, 11.56], [8.17, 9.44, 11.56], [8.0, 6.86, 12.4], [10.6, 8.59, 12.4], [9.13, 5.15, 13.31], [6.79, 7.73, 13.51], [5.65, 6.43, 14.34], [7.94, 9.02, 14.34], [10.45, 9.02, 15.03], [8.16, 6.43, 15.03], [9.3, 7.73, 15.86], [6.62, 5.15, 16.06], [8.09, 8.59, 16.97], [5.49, 6.86, 16.97], [5.67, 9.43, 17.76], [7.92, 6.02, 17.76], [6.79, 7.73, 18.67], [9.13, 5.15, 18.86], [8.33, 9.01, 19.7], [10.28, 6.44, 19.7], [7.77, 6.44, 20.38], [5.82, 9.01, 20.38], [6.62, 5.15, 21.22], [9.3, 7.73, 21.41], [10.43, 6.02, 22.32], [8.18, 9.43, 22.32], [8.02, 6.85, 23.11], [10.59, 8.6, 23.18], [9.47, 10.3, 24.06], [6.78, 7.72, 24.19], [5.68, 6.38, 25.01], [7.98, 8.98, 25.04], [10.49, 8.98, 25.93], [8.1, 6.4, 25.75], [9.33, 7.61, 26.59], [6.56, 5.13, 26.64], [8.19, 8.58, 27.66], [5.38, 6.57, 27.74], [5.22, 3.92, 50.56], [3.0, 6.38, 50.57], [1.75, 7.24, 49.33], [6.47, 3.05, 49.33], [9.47, 10.3, 48.81], [4.11, 5.15, 49.3], [7.03, 1.12, 48.72], [2.58, 3.8, 48.35], [5.64, 6.5, 48.35], [1.18, 9.16, 48.71], [7.99, 3.99, 48.27], [10.26, 6.3, 48.28], [2.92, 6.57, 47.68], [9.97, 1.36, 47.82], [5.3, 3.73, 47.68], [8.28, 8.94, 47.82], [6.68, 5.21, 47.03], [1.54, 5.09, 47.03], [1.85, 10.27, 46.88], [6.37, 0.02, 46.88], [9.55, 7.61, 46.86], [3.65, 2.77, 46.91], [8.71, 2.68, 46.86], [4.57, 7.52, 46.91], [10.27, 3.73, 45.97], [3.19, 8.9, 46.0], [7.98, 6.57, 45.97], [5.02, 1.39, 46.0], [10.47, 9.25, 45.65], [7.79, 1.05, 45.65], [5.3, 6.13, 45.5], [2.91, 4.16, 45.5], [5.9, 8.93, 45.73], [0.7, 6.47, 45.43], [7.52, 3.82, 45.43], [2.32, 1.37, 45.73], [4.45, 10.3, 44.76], [9.13, 5.15, 44.74], [1.49, 2.92, 44.4], [6.41, 2.27, 44.44], [6.73, 7.38, 44.4], [1.8, 8.02, 44.43], [4.11, 5.15, 44.08], [9.47, 10.3, 44.04], [2.64, 6.5, 43.28], [7.83, 8.94, 43.34], [0.39, 1.36, 43.34], [5.57, 3.79, 43.28], [8.09, 6.14, 43.22], [10.16, 4.16, 43.21], [3.31, 9.28, 43.23], [4.91, 1.01, 43.23], [7.67, 1.43, 42.82], [5.38, 6.58, 42.87], [10.58, 8.87, 42.82], [2.84, 3.71, 42.86], [1.94, 10.3, 41.88], [6.96, 10.3, 41.88], [6.62, 5.15, 41.88], [1.6, 5.15, 41.88], [4.27, 2.58, 41.84], [8.96, 7.71, 41.92], [3.94, 7.71, 41.84], [9.29, 2.58, 41.93], [5.56, 8.87, 40.95], [7.85, 3.71, 40.9], [2.65, 1.43, 40.95], [10.4, 6.58, 40.9], [5.14, 4.15, 40.55], [3.08, 6.14, 40.55], [9.92, 1.01, 40.54], [8.33, 9.28, 40.53], [0.55, 3.79, 40.49], [5.41, 1.36, 40.43], [2.8, 8.94, 40.43], [7.66, 6.5, 40.49], [9.12, 5.15, 39.66], [4.45, 10.3, 39.72], [6.84, 8.07, 39.34], [1.72, 7.38, 39.36], [1.37, 2.23, 39.34], [6.5, 2.92, 39.36], [9.47, 10.3, 39.04], [4.11, 5.15, 38.98], [7.31, 1.35, 38.21], [2.46, 3.78, 38.27], [5.75, 6.51, 38.27], [0.9, 8.95, 38.21], [2.73, 0.99, 38.15], [5.49, 9.31, 38.15], [7.98, 4.13, 38.16], [10.27, 6.16, 38.16], [3.0, 6.58, 37.75], [10.05, 1.43, 37.8], [5.22, 3.72, 37.75], [8.2, 8.86, 37.8], [6.62, 5.15, 36.82], [1.6, 5.15, 36.82], [1.94, 10.3, 36.82], [6.96, 10.3, 36.82], [9.64, 7.73, 36.77], [3.59, 2.56, 36.86], [8.61, 2.56, 36.77], [4.62, 7.73, 36.86], [10.24, 3.72, 35.88], [3.18, 8.86, 35.83], [8.02, 6.58, 35.88], [5.03, 1.43, 35.83], [10.51, 9.31, 35.48], [7.75, 0.99, 35.49], [5.25, 6.16, 35.47], [2.96, 4.13, 35.47], [5.92, 8.95, 35.42], [0.74, 6.51, 35.36], [7.48, 3.78, 35.36], [2.29, 1.35, 35.42], [4.45, 10.3, 34.63], [9.13, 5.15, 34.66], [1.46, 2.88, 34.26], [6.38, 2.23, 34.29], [6.75, 7.41, 34.27], [1.83, 8.06, 34.29], [4.11, 5.15, 33.91], [9.47, 10.3, 33.95], [2.64, 6.51, 32.95], [7.85, 8.96, 33.28], [0.36, 1.33, 33.28], [5.58, 3.79, 32.95], [8.12, 6.2, 33.09], [10.14, 4.1, 33.09], [3.28, 9.31, 33.19], [4.94, 0.99, 33.19], [7.64, 1.42, 32.74], [5.38, 6.53, 32.67], [10.61, 8.87, 32.74], [2.84, 3.76, 32.67], [1.88, 10.28, 31.71], [6.33, 0.02, 31.71], [6.8, 5.17, 31.76], [1.42, 5.12, 31.76], [4.24, 2.42, 31.79], [9.05, 7.81, 31.83], [3.97, 7.88, 31.79], [9.2, 2.49, 31.83], [5.59, 8.86, 30.93], [8.07, 3.86, 30.84], [2.62, 1.43, 30.93], [10.18, 6.44, 30.84], [9.97, 1.15, 30.47], [8.28, 9.14, 30.47], [0.89, 4.08, 29.95], [5.33, 1.33, 30.4], [2.89, 8.96, 30.4], [7.32, 6.21, 29.95], [9.13, 5.15, 29.49], [4.45, 10.3, 29.61], [6.83, 8.09, 29.35], [1.39, 2.2, 29.35], [2.65, 1.08, 28.13], [5.57, 9.22, 28.13]], "largest_force_eV_per_A": 0.012}, "notes_on_the_results": {"warnings": ["Alone, the slab of In₂O₃ has states deep in its gap, as a face that isn't fully reconstructed does. Its bare levels, the dipole and the work may therefore be far from a real surface's, and so may the line-up where the crystals hardly bond."]}, "run_times": ["structure search with the learned potential PET-MAD and D3 (352 atoms): 1,517 s on 16 vCPUs (AMD EPYC).", "r²SCAN+rVV10 potentials and edges of a bulk crystal in our DFT code (12 atoms): 8 s on 16 vCPUs (AMD EPYC).", "HSE06 band edges of a bulk crystal in our DFT code (12 atoms): 42 s on 16 vCPUs (AMD EPYC).", "r²SCAN+rVV10 potentials and edges of a bulk crystal in our DFT code (40 atoms): 42 s on 16 vCPUs (Intel Xeon).", "HSE06 band edges of a bulk crystal in our DFT code (40 atoms): 15 s on 60 vCPUs (AMD EPYC).", "r²SCAN+rVV10 relaxation of a slab in our DFT code, 4 runs (352 atoms): 1,899 to 8,554 s each on 60 vCPUs (AMD EPYC, Intel Xeon).", "r²SCAN+rVV10 single point of a slab in our DFT code, 2 runs (352 atoms): 749 to 752 s each on 60 vCPUs (AMD EPYC).", "r²SCAN+rVV10 relaxation of a slab in our DFT code (192 atoms): 1,061 s on 16 vCPUs (AMD EPYC).", "r²SCAN+rVV10 single point of a slab in our DFT code (192 atoms): 212 s on 16 vCPUs (AMD EPYC).", "r²SCAN+rVV10 relaxation of a slab in our DFT code, 2 runs (160 atoms): 196 to 274 s each on 16 vCPUs (AMD EPYC).", "r²SCAN+rVV10 single point of a slab in our DFT code, 2 runs (160 atoms): 64 to 111 s each on 16 vCPUs (AMD EPYC)."]}